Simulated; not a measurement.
{"subject": "Segregation of Zr to the Σ5 (210)[001] symmetric tilt boundary of Cu (fcc)", "series": ["Guests at the Σ5 (210)[001] symmetric tilt boundary of Cu (fcc), in which the guest changes", "Zr at the grain boundaries of Cu (fcc), in which the boundary changes", "Zr at the Σ5 (210)[001] symmetric tilt boundary of fcc metals, in which the host changes"], "method": "Plane-wave PAW r²SCAN, at a cutoff of 450 eV, with no spin–orbit coupling, zero-point energy or entropy. The periodic cell has 180 sites and one guest for every 0.86 nm² of the boundary, 8.8 Å from its images. Its size is fixed, and its second boundary, whose atoms are held, is 12.3 Å away. The learned potential PET-MAD proposed forms at the boundary from 20 starts. r²SCAN relaxed 6 of those forms, mostly the likeliest to be lowest. The perfect crystal, in a cell of 108 sites, was searched likewise. The starts had the guest both on sites and in holes, and an atom that it replaces goes to the perfect crystal. A guest beside a vacancy wasn't tried, and a large one may lie lower there. Relaxations ran to 0.015 eV/Å, looser than the program's default, on 4 k-points with a Gaussian smearing of 0.25 eV. Each energy is a single point on 27 k-points, at a smearing of 0.15 eV, with a search for lower electronic states, extrapolated to no smearing. In those the program solves a few k-points and interpolates to the rest, which isn't its default, and the search's trials take a coarser mesh. The other cells' meshes are about as dense. The other methods are such single points on r²SCAN's lowest structures, scaled to their own volume of Cu: PBEsol (360 eV, lengths × 0.9964) and RPBE (360 eV, lengths × 1.0269). Neighbours are an element's atoms up to 1.25 times as far as its nearest. A segregation energy is a form's energy less that of the guest's lowest form in the perfect crystal, so a negative one means that the boundary binds it. Whether the guest would dissolve or precipitate isn't tested.", "known_errors": "In our tests on 14 cases in metals, twice the area moved the lowest segregation energy by 0.04 eV on average (6% of the mean size, and at most 0.20 eV), and the change in the work of separation by 0.05 eV on average (5% of the mean size, and at most 0.39 eV). Harder searches on other potentials found a form over 0.05 eV lower, in the bulk or at the boundary, in none of 40 random cases, and on the faces in 1 of 40.", "lab_check": "This sort missed its lab check, of segregation energies in metals. Differences between guests' enthalpies in one metal were off by 0.43 eV, or 139% of their measured size. The median of three of our higher-energy boundaries stood for a polycrystal. Ours is the lowest site's energy at 0 K, while a measurement is made hot, and averages over many sites.", "clean_boundary": {"method": "r²SCAN", "crystal": "fcc", "sigma": 5, "disorientation_deg": 36.87, "energy_J_m2": 0.999, "excess_volume_A": 0.35, "work_of_separation_J_m2": 2.86, "roomiest_hole_radius_A": 2.02, "roomiest_hole_radius_in_the_bulk_A": 1.79, "repeat_in_coincidence_cells": 1, "found_by": "A search of 1,082 trials on interatomic potentials, ranked by the learned PET-MAD, varied the grains' slide, the boundary's number of atoms and its repeat, at the crystal's composition. r²SCAN relaxed the lowest candidates, and this is the lowest of those that ended soundly, or the simplest that ties with it."}, "in_the_perfect_crystal": [{"form": "in place of Cu", "r²SCAN": {"site_without_the_guest": {"neighbours": "12 Cu at a mean 2.53 Å", "Voronoi_volume_A3": 11.4}, "guest_to_neighbours_A": {"Cu": [2.63, 2.63, 2.63, 2.63, 2.63, 2.63, 2.63, 2.63, 2.63, 2.63, 2.63, 2.63]}, "guest_Voronoi_volume_A3": 12.9, "largest_move_of_the_host_A": 0.11, "guest_Bader_charge_e": 1.51}}], "at_the_boundary": [{"form": "in place of Cu, 1.7 Å from the plane", "such_places_per_nm2": 13.99, "r²SCAN": {"site_without_the_guest": {"neighbours": "11 Cu at a mean 2.55 Å", "Voronoi_volume_A3": 12.5}, "guest_off_that_site_A": 0.56, "guest_to_neighbours_A": {"Cu": [2.6, 2.6, 2.67, 2.69, 2.7, 2.75, 2.81, 2.83, 2.9, 2.91, 2.95, 3.04, 3.04, 3.05, 3.06]}, "guest_Voronoi_volume_A3": 14.9, "largest_move_of_the_host_A": 0.46, "guest_Bader_charge_e": 1.63, "segregation_energy_eV": -1.11}}, {"form": "in place of Cu, on the plane (the roomiest site)", "such_places_per_nm2": 7.0, "r²SCAN": {"site_without_the_guest": {"neighbours": "12 Cu at a mean 2.63 Å", "Voronoi_volume_A3": 13.3}, "guest_to_neighbours_A": {"Cu": [2.7, 2.7, 2.71, 2.71, 2.74, 2.74, 2.74, 2.74, 2.74, 2.75, 2.77, 2.77]}, "guest_Voronoi_volume_A3": 14.9, "largest_move_of_the_host_A": 0.18, "guest_Bader_charge_e": 1.61, "segregation_energy_eV": -0.99}}, {"form": "on a site of Cu, whose atom it has pushed into a hole, on the plane", "such_places_per_nm2": 7.0, "r²SCAN": {"site_without_the_guest": {"neighbours": "12 Cu at a mean 2.63 Å", "Voronoi_volume_A3": 13.3}, "guest_to_neighbours_A": {"Cu": [2.69, 2.7, 2.71, 2.71, 2.73, 2.77, 2.77, 2.78, 2.78, 2.81, 2.82, 2.84, 2.84]}, "guest_Voronoi_volume_A3": 15.0, "largest_move_of_the_host_but_for_the_pushed_atom_A": 0.41, "guest_Bader_charge_e": 1.64, "segregation_energy_eV": -0.99}}, {"form": "in place of Cu, 2.6 Å from the plane", "such_places_per_nm2": 13.99, "r²SCAN": {"site_without_the_guest": {"neighbours": "12 Cu at a mean 2.53 Å", "Voronoi_volume_A3": 11.5}, "guest_to_neighbours_A": {"Cu": [2.6, 2.62, 2.63, 2.64, 2.66, 2.66, 2.67, 2.69, 2.69, 2.7, 2.7, 2.72, 3.25]}, "guest_Voronoi_volume_A3": 13.4, "largest_move_of_the_host_A": 0.26, "guest_Bader_charge_e": 1.53, "segregation_energy_eV": -0.31}}, {"form": "in place of Cu, 1.1 Å from the plane", "such_places_per_nm2": 13.99, "r²SCAN": {"site_without_the_guest": {"neighbours": "10 Cu at a mean 2.49 Å", "Voronoi_volume_A3": 11.8}, "guest_off_that_site_A": 0.4, "guest_to_neighbours_A": {"Cu": [2.4, 2.6, 2.6, 2.67, 2.68, 2.7, 2.71, 2.74, 2.81, 2.82]}, "guest_Voronoi_volume_A3": 14.5, "largest_move_of_the_host_A": 0.56, "guest_Bader_charge_e": 1.53, "segregation_energy_eV": -0.27}}, {"form": "in place of Cu, 3.4 Å from the plane (the tightest site)", "such_places_per_nm2": 13.99, "r²SCAN": {"site_without_the_guest": {"neighbours": "12 Cu at a mean 2.53 Å", "Voronoi_volume_A3": 11.4}, "guest_to_neighbours_A": {"Cu": [2.54, 2.61, 2.62, 2.62, 2.64, 2.64, 2.64, 2.64, 2.67, 2.67, 2.71, 2.72]}, "guest_Voronoi_volume_A3": 13.0, "largest_move_of_the_host_A": 0.2, "guest_Bader_charge_e": 1.51, "segregation_energy_eV": 0.0}}], "lowest_form": {"segregation_energy_eV": {"r²SCAN": -1.11, "PBEsol": -1.08, "RPBE": -0.88}, "agreement": "The methods agree on the sign. In r²SCAN, PBEsol and RPBE the boundary binds the guest. They span 0.23 eV, or 21% of the largest."}, "cohesion": {"method": "The cell is parted at the weakest cut that was found for the clean boundary (others may be as weak) by 13 Å of vacuum, with a dipole correction, and relaxed. The change in the work of separation is the guest's energy on the faces less that in its lowest form at the boundary (Rice and Wang's measure), so a positive one strengthens it and a negative one embrittles it. This is ideal brittle parting, with no plasticity, and it matters only as far as the guest gathers there. r²SCAN relaxed 5 of the potential's forms on the faces.", "lab_check": "This sort passed its lab check, of the sign of a guest's effect on cohesion in metals. Most of those measurements are loose, and the size of the change is unchecked.", "with_the_guest_in_its_lowest_form_on_or_just_under_either_face": {"form": "in place of Cu, 0.3 Å beneath the outermost plane of a face", "r²SCAN": {"site_without_the_guest": {"neighbours": "9 Cu at a mean 2.51 Å"}, "guest_off_that_site_A": 0.41, "guest_to_neighbours_A": {"Cu": [2.65, 2.66, 2.67, 2.67, 2.69, 2.72, 2.77, 2.77, 2.83]}, "largest_move_of_the_host_A": 0.33, "guest_Bader_charge_e": 1.5, "change_in_work_function_eV": -0.07, "segregation_energy_eV": -0.46}, "change_in_work_of_separation_eV_per_guest": {"r²SCAN": 0.65, "PBEsol": 0.67, "RPBE": 0.78}, "at_this_coverage": {"r²SCAN": {"J_m2": 0.12, "percent_of_the_clean_work": 4.2}}, "agreement": "The methods agree on the sign. In r²SCAN, PBEsol and RPBE it raises the work of separation of the boundary. They span 0.13 eV, or 17% of the largest."}, "with_the_guest_left_where_that_cut_finds_it": "the same form"}, "structure": {"about": "The lowest form at the boundary, relaxed in r²SCAN, in Å, from the guest outwards. The boundary is normal to z.", "cell": [[10.727, 0.0, 0.0], [3.576, 7.995, 0.0], [0.0, 0.0, 24.686]], "atoms": "Zr 0.00 0.00 0.00; Cu -1.95 -1.71 0.02; Cu 1.98 -1.69 0.02; Cu -0.03 2.67 0.07; Cu -1.89 1.37 1.34; Cu 1.89 1.42 1.31; Cu 0.02 -2.37 -1.39; Cu 1.79 1.70 -1.35; Cu -1.78 1.72 -1.37; Cu -1.79 -0.68 -2.18; Cu 1.80 -0.68 -2.19; Cu 0.01 0.46 2.91; Cu -1.76 -1.10 2.22; Cu 1.78 -1.07 2.22; Cu 0.03 -2.82 1.17; Cu 0.01 0.91 -2.93; Cu -3.48 0.15 -0.40; Cu 3.52 0.15 -0.41; Cu 0.00 2.82 2.35; Cu 0.00 3.33 -2.23; Cu 0.01 -1.46 -3.76; Cu 0.01 -2.00 3.71; Cu -1.75 -3.96 -0.52; Cu 1.83 -3.94 -0.58; Cu -3.57 2.59 0.06; Cu 3.65 2.56 0.04; Cu -3.64 -2.32 -1.46; Cu 3.66 -2.30 -1.48; Cu -1.78 -3.08 -2.97; Cu -3.60 0.39 2.92; Cu 3.61 0.42 2.90; Cu -1.81 1.97 3.81; Cu 1.81 -3.06 -3.00; Cu 1.84 2.00 3.78; Cu -3.54 0.91 -2.96; Cu 3.58 0.91 -2.96; Cu -3.70 -2.91 1.22; Cu 3.69 -2.92 1.22; Cu 1.79 2.53 -3.78; Cu -1.77 2.52 -3.79; Cu -1.76 -3.58 2.83; Cu 1.81 -3.51 2.89; Cu -1.77 0.15 -4.58; Cu 1.79 0.15 -4.58; Cu -1.78 -0.42 4.57; Cu 1.80 -0.40 4.57; Cu -3.66 2.82 2.35; Cu 3.68 2.86 2.32; Cu -3.56 3.33 -2.25; Cu 3.60 3.30 -2.26; Cu -3.56 -1.46 -3.82; Cu 3.59 -1.46 -3.83; Cu 0.01 1.17 5.37; Cu -5.36 -1.39 0.03; Cu -3.55 -2.05 3.73; Cu 3.57 -2.02 3.75; Cu 5.39 1.12 1.20; Cu 0.02 1.76 -5.37; Cu 5.40 1.64 -1.38; Cu -5.34 -0.65 -2.25; Cu 0.02 3.59 4.62; Cu -5.36 -1.23 2.31; Cu 0.01 -3.85 -4.60; Cu -1.76 -2.23 -5.37; Cu 1.79 -2.23 -5.38; Cu 0.01 -0.61 -6.18; Cu 0.01 -1.25 6.15; Cu -1.77 -2.84 5.33; Cu 1.79 -2.82 5.35; Cu -3.58 1.15 5.38; Cu 3.59 1.15 5.37; Cu -5.39 -3.82 -0.53; Cu -3.56 1.76 -5.37; Cu 3.58 1.76 -5.36; Cu 5.36 1.95 3.80; Cu 3.60 3.61 4.59; Cu -3.60 3.59 4.62; Cu -5.35 -3.08 -3.05; Cu -3.55 -3.85 -4.61; Cu -1.78 2.75 6.18; Cu 3.58 -3.85 -4.62; Cu 1.81 2.75 6.18; Cu 5.38 2.52 -3.78; Cu -5.36 -0.43 4.60; Cu 5.38 0.16 -4.60; Cu -5.38 -3.63 2.96; Cu -3.55 -0.61 -6.19; Cu 3.58 -0.61 -6.20; Cu -1.78 0.34 6.97; Cu 1.80 0.34 6.98; Cu -3.56 -1.26 6.15; Cu 3.58 -1.26 6.16; Cu -1.77 3.39 -6.18; Cu 1.80 3.38 -6.18; Cu -1.77 1.00 -6.99; Cu 1.80 1.00 -6.99; Cu 0.01 -3.00 -6.99; Cu 0.01 -3.65 6.99; Cu -5.35 -2.23 -5.41; Cu 0.01 1.92 7.76; Cu -1.77 -1.40 -7.75; Cu 1.80 -1.40 -7.75; Cu -5.36 -2.84 5.37; Cu 0.01 2.60 -7.75; Cu -1.77 -2.08 7.75; Cu 1.79 -2.08 7.76; Cu -3.55 -3.00 -7.00; Cu 3.58 -3.00 -7.00; Cu 0.01 -0.49 8.57; Cu 0.01 0.25 -8.58; Cu 5.36 2.75 6.19; Cu -3.56 -3.66 6.99; Cu 3.58 -3.65 7.00; Cu -3.57 1.92 7.76; Cu 3.59 1.92 7.77; Cu 5.37 0.33 6.99; Cu 5.37 3.38 -6.18; Cu 5.38 1.00 -6.99; Cu -3.56 2.59 -7.74; Cu 3.59 2.59 -7.74; Cu -3.56 -0.49 8.57; Cu -3.56 0.25 -8.58; Cu 3.58 -0.49 8.57; Cu 3.59 0.25 -8.58; Cu -1.78 3.51 8.58; Cu 1.80 3.51 8.58; Cu -5.35 -1.40 -7.75; Cu -1.77 -3.75 -8.58; Cu 1.80 -3.75 -8.58; Cu -1.78 1.10 9.38; Cu 1.80 1.10 9.39; Cu -5.35 -2.08 7.76; Cu 0.01 -2.16 -9.47; Cu -1.78 1.84 -9.47; Cu 1.80 1.84 -9.47; Cu 0.01 -2.90 9.39; Cu -1.78 -0.57 -10.01; Cu 1.80 -0.57 -10.01; Cu -3.56 -2.16 -9.47; Cu 3.59 -2.16 -9.47; Cu -1.77 -1.33 10.14; Cu 1.80 -1.33 10.14; Cu -3.56 -2.90 9.39; Cu 3.59 -2.90 9.39; Cu 0.01 2.67 10.14; Cu 0.01 3.42 -10.01; Cu 5.37 3.51 8.58; Cu -5.35 -3.74 -8.58; Cu 5.38 1.10 9.39; Cu 0.01 0.29 10.98; Cu 5.38 1.84 -9.47; Cu -3.56 2.67 10.14; Cu 3.59 2.66 10.14; Cu -3.56 3.42 -10.01; Cu 3.59 3.42 -10.01; Cu 0.01 0.97 -11.14; Cu -5.35 -0.57 -10.01; Cu -5.35 -1.33 10.14; Cu -3.56 0.29 10.98; Cu 3.59 0.29 10.98; Cu -1.77 -3.03 -11.14; Cu 1.80 -3.03 -11.14; Cu -1.77 -3.70 10.99; Cu 1.80 -3.70 10.99; Cu -3.56 0.97 -11.14; Cu 3.59 0.97 -11.14; Cu 0.01 -2.16 11.87; Cu -1.78 1.84 11.87; Cu 1.80 1.84 11.87; Cu -1.78 -0.57 -12.27; Cu 1.80 -0.57 -12.27; Cu -3.56 -2.16 11.87; Cu 3.59 -2.16 11.87; Cu -5.35 -3.03 -11.14; Cu 0.01 3.42 -12.27; Cu -5.35 -3.71 10.99; Cu 5.38 1.84 11.87; Cu -3.56 3.42 -12.27; Cu 3.59 3.42 -12.27; Cu -5.35 -0.57 -12.27"}, "run_times": ["relaxations with the learned potential PET-MAD, which propose the guest's sites, 3 runs (108 to 180 atoms): 88 to 313 s each on 16 vCPUs (AMD EPYC).", "r²SCAN relaxation, 5 runs (108 to 180 atoms): 95 to 267 s each on 8 vCPUs (AMD EPYC).", "r²SCAN single point, with a search for lower electronic states, in the DFT code, 8 runs (108 to 181 atoms): 354 to 3,197 s each on 16 vCPUs (AMD EPYC, Intel Xeon).", "PBEsol stresses of the perfect crystal, for its lattice, in the DFT code (1 atoms): 4 s on 16 vCPUs (AMD EPYC).", "PBEsol single point, with a search for lower electronic states, in the DFT code, 2 runs (108 atoms): 319 to 585 s each on 8 vCPUs (AMD EPYC).", "RPBE stresses of the perfect crystal, for its lattice, in the DFT code (1 atoms): 5 s on 16 vCPUs (AMD EPYC).", "RPBE single point, with a search for lower electronic states, in the DFT code, 2 runs (108 atoms): 466 to 680 s each on 8 vCPUs (AMD EPYC, Intel Xeon).", "r²SCAN relaxation, 14 runs (180 to 181 atoms): 110 to 909 s each on 16 vCPUs (AMD EPYC, AMD EPYC 9755, Intel Xeon, Intel Xeon 6975P-C).", "r²SCAN single point, with a search for lower electronic states, in the DFT code (180 atoms): 73 s on one H200.", "PBEsol single point, with a search for lower electronic states, in the DFT code, 3 runs (180 atoms): 701 to 1,070 s each on 16 vCPUs (AMD EPYC, AMD EPYC 9R45, Intel Xeon).", "PBEsol single point, with a search for lower electronic states, in the DFT code (180 atoms): 28 s on one H200.", "RPBE single point, with a search for lower electronic states, in the DFT code, 3 runs (180 atoms): 585 to 1,288 s each on 16 vCPUs (AMD EPYC, AMD EPYC 9755, Intel Xeon).", "RPBE single point, with a search for lower electronic states, in the DFT code (180 atoms): 31 s on one H100.", "r²SCAN relaxation (180 atoms): 21 s on one H200.", "r²SCAN single point, with a search for lower electronic states, in the DFT code (180 atoms): 94 s on one H100.", "r²SCAN single point, with a search for lower electronic states, in the DFT code, 2 runs (180 atoms): 722 to 2,923 s each on 32 vCPUs (AMD EPYC, Intel Xeon)."]}